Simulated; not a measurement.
{"formula": "SrY2Sn2", "space_group": "P4/mbm", "property": "plasma frequency and Fermi velocity", "method": {"name": "r²SCAN", "program": "The DFT code and BoltzTraP2 26.3.1", "known_error": "In our tests on 28 metals, its plasma frequencies missed the measured ones by 13% in the median and were mostly too high, most of all in the magnets Fe and FeSn, at 1.7 and 2.6 times the measured."}, "notes": ["BoltzTraP2 interpolated the bands from 792 irreducible k-points. The sums over the Fermi surface are at 300 K, without spin–orbit coupling, averaged over magnetic domains. The plasma frequency is Drude's, unscreened. All electrons are taken to have one mean free path λ, which isn't calculated. Correlations that make electrons heavier are left out.", "These are the figures of the magnetic order that is given, and can change much with that order."], "caution": "The crystal's structure or ground state is in some doubt; see the notes after the results.", "values": {"plasma_frequency_eV": 1.39, "rms_fermi_velocity_1e5_m_per_s": 1.97, "resistivity_times_mean_free_path_1e-16_ohm_m2": 54.7, "lowest_plasma_frequency_eV": 1.31, "highest_plasma_frequency_eV": 1.43, "resistivity_times_mean_free_path_along_best_axis_1e-16_ohm_m2": 53.3, "resistivity_times_mean_free_path_along_worst_axis_1e-16_ohm_m2": 57.5}, "structure": {"cell": {"a": 8.294, "c": 4.46}, "sites": [["Y", "4g", 0.1738, 0.6738, 0], ["Sr", "2b", 0, 0, 0.5], ["Sn", "4h", 0.3771, 0.8771, 0.5]], "relaxed_in": "r²SCAN", "starting_structure": "a guess, made by putting other elements into a structure that a learned potential had relaxed, and scaling its cell"}, "ground_state": {"method": "r²SCAN", "program": "dft", "energy_above_hull_meV_per_atom": 202, "magnetic_order": "antiferromagnetic"}, "notes_on_the_results": {"notes": ["The plasma frequency is 1.43 eV in the ab plane and 1.31 along c, with a root mean square of 1.39. On their own k-mesh, these sums have 0.58 states per eV and atom at the Fermi level.", "The resistivity times λ is 53.3 × 10⁻¹⁶ Ω m² in the ab plane and 57.5 along c, with a harmonic mean of 54.7.", "The remaining notes are on the crystal's structure and ground state.", "Only some starts reach its moments, and DFT often gives such a metal moments that the real one lacks, so this one's may not be real.", "In its magnetic order, a distortion strains the crystal by up to 0.3%, which is averaged out in the structure that is given."]}, "run_times": {"this_property": ["r²SCAN single point with band energies, 7 runs (10 atoms, 300 k-points, spin-polarised): from 59 s (bands at 126 k-points) to 98 s (bands at 320 k-points) on 16 vCPUs (AMD EPYC), summing to 9.4 min.", "BoltzTraP2, band interpolation and Boltzmann transport, 4 runs (10 atoms, 14 bands): from 4 s (52 irreducible k-points) to 6 s (792 irreducible k-points) on 4 vCPUs (AMD EPYC), summing to 19 s.", "Together these used 2.5 vCPU-hours."]}}